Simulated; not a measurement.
{"formula": "Mn3B", "space_group": "I-4", "property": "orbital make-up of the electronic states", "method": {"name": "r²SCAN, with Löwdin's projections of the states", "program": "our DFT code", "known_error": "In our tests on 61 crystals, our DFT code and VASP agreed within 0.05 eV on a centre and 1 point on a share nine times in ten, but another choice of orbitals often changes a share by 10 to 60% of itself, and typically moves a centre by 0.1 eV, or by 0.3 for an early metal's d and 0.7 for a metal's p."}, "notes": ["Our DFT code projects the states on free atoms' orbitals, made orthogonal by Löwdin's method, and our own script averages over energy, so counts and shares are approximate.", "A shell's centre is the mean energy of the middle 80% of its filled states, over all its element's atoms, and its marks are the means around their 10% and 90% points. Its count includes its share of the bonds, so a formally empty shell has one too.", "Energies are from the Fermi level, and states are counted down to −12 eV, or −17 for B 2p. A shell may have gaps between its marks, so its centre is a mean and needn't be a level. Weight in a distant band can pull a mark far out, and the centre too.", "Densities of states are of both spins, and are converged to about 5%, except beside narrow peaks and in dips. Those at the Fermi level are averaged over about 0.1 eV, so beside a steep edge they take in its tail.", "The rest of the states lies in shells that aren't named, such as most elements' outer s, or in no orbital, as between the atoms. Most metals' empty p shells aren't projected on, so their neighbours' counts and shares take in part of that weight.", "The remaining notes are on the crystal's structure and ground state.", "A non-collinear magnetic order, of which none was calculated, may be lower.", "r²SCAN can give a metal moments that are too large, or that the real one lacks, and can choose the wrong order."], "caution": "The crystal's structure or ground state is in some doubt; see the notes after the results.", "values": {"filled_shells": {"Mn 3d": {"electrons_per_atom": 5.8, "centre_eV": -2.68, "lower_mark_eV": -4.9, "upper_mark_eV": -0.7}, "B 2p": {"electrons_per_atom": 2.9, "centre_eV": -4.03, "lower_mark_eV": -6.2, "upper_mark_eV": -1.4}}, "states_at_the_fermi_level_per_eV_per_atom": 0.46, "mean_states_per_eV_per_atom_in_ranges_from_the_fermi_level": {"−1.5 to 0 eV": 0.81, "−0.3 to 0 eV": 0.62, "0 to 0.3 eV": 0.62, "0 to 1.5 eV": 0.85}, "shares_at_the_fermi_level_percent": {"Mn 3d": 88, "B 2p": 5, "the rest": 6}, "states_at_the_fermi_level_per_eV_per_atom_of_its_element": {"Mn 3d": 0.55, "B 2p": 0.095}}, "structure": {"cell": {"a": 8.713, "c": 4.301}, "sites": [["Mn", "8g", 0.0207, 0.1409, 0.2365], ["Mn", "8g", 0.0843, 0.6034, 1.0056], ["Mn", "8g", 0.1801, 0.7188, 0.5153], ["B", "8g", 0.0372, 0.2072, 0.7371]], "relaxed_in": "r²SCAN", "starting_structure": "a guess, made by putting other elements into another crystal's structure, and relaxing or resizing it with learned potentials"}, "ground_state": {"method": "r²SCAN", "program": "our DFT code", "energy_above_hull_meV_per_atom": 88, "magnetic_order": "antiferromagnetic", "kind_of_order_is_decided_in_this_method": false}, "notes_on_the_results": {"notes": ["Within 1.5 eV of the Fermi level the density of states, per eV and atom and averaged over about 0.1 eV, is highest (1.03) at −1.45 eV. Within 1.5 eV of the Fermi level it is lowest (0.46) at the Fermi level.", "The remaining notes are on the crystal's structure and ground state.", "Another structure of this formula, one built by analogy with a form of Tc₃B, in space group Cmcm, lies 70 meV per atom below the crystal.", "The magnetic order is undecided, since the lowest states are too close to rank with confidence.", "In its magnetic order, a distortion strains the crystal by up to 0.6% and shifts atoms by up to 0.05 Å, which is averaged out in the structure that is given."]}, "run_times": {"this_property": ["Our DFT code, r²SCAN single point with density of states (16 atoms, 9×9×9 k-mesh, 17×17×17 k-mesh for the density of states, spin-polarised): 24 min on 16 vCPUs (AMD EPYC)."]}}